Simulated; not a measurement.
{"formula": "YPt6B2", "space_group": "P6/mmm", "property": "Bader charges", "method": {"name": "r²SCAN, with Bader's analysis of the density", "program": "our DFT code", "known_error": "In our tests on over 100 crystals, our DFT code's and VASP's mean charges of an element differed by 0.01 e in the median, and by about 0.3 e at most, in perchlorates, where our DFT code's match a calculation with all the electrons."}, "notes": ["A Bader charge is not an oxidation state: in a salt it's usually smaller, and in an alloy it also counts how the atoms share the space.", "Our own script averages the atoms' charges, and gives any maximum of the density on a bond between two like atoms of a non-metal or metalloid to those atoms.", "Electrons between the atoms, as in an electride, count as an atom's unless the density has a maximum there.", "The values leave out spin–orbit coupling."], "values": {"mean_charges_e": {"Y": 1.95, "Pt": -0.49, "B": 0.51}, "mean_basin_volumes_Å3": {"Y": 14.8, "Pt": 20.1, "B": 5.8}}, "structure": {"cell": {"a": 5.547, "c": 5.523}, "sites": [["Y", "1a", 0, 0, 0], ["Pt", "6i", 0.5, 0, 0.2454], ["B", "2d", "1/3", "2/3", 0.5]], "relaxed_in": "r²SCAN", "starting_structure": "a guess, made by putting other elements into another crystal's structure, and relaxing or resizing it with learned potentials"}, "ground_state": {"method": "r²SCAN", "program": "our DFT code", "energy_above_hull_meV_per_atom": 0, "magnetic_order": "none"}, "run_times": {"this_property": ["Our DFT code, r²SCAN single point with Bader charges (9 atoms, 9×9×9 k-mesh): 26 s on 4 vCPUs (AMD EPYC)."]}}